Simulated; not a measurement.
{"property": "nucleation of a metal on a surface: a small cluster, flat against heaped", "metal": "Au", "atoms": 3, "substrate": "Mo(110), with half a layer of O in threefold hollows (2×1)", "series": ["Au clusters on Mo(110), with half a layer of O in threefold hollows (2×1), by the number of atoms", "Clusters of 3 atoms on Mo(110), with half a layer of O in threefold hollows (2×1), by the metal", "Clusters of 3 Au atoms, by the substrate"], "slab": "The slab was cut from the bulk crystal, with 4 atomic layers. The lowest 2 are held at the bulk's places. Its cell has 72 atoms. The pattern of O is borrowed from W(110).", "method": "Plane-wave PAW DFT, with a dipole correction, a 3×3 k-mesh and 0.15 eV of Gaussian smearing, from which the energies are extrapolated to none. r²SCAN+rVV10 (cutoff 570 eV) chose the structures. RPBE (510 eV) and PBEsol (510 eV) relaxed those again wherever they give a value, with no wider search. All are on r²SCAN+rVV10's lattice. In the DFT code each final energy had a search for lower electronic states with collinear spins, which doesn't try every magnetic order. There is no spin–orbit, zero-point or thermal term, and no vibrations were calculated. The free atom is in each method's lowest state, which needn't be the real atom's.", "search": "The learned potentials PET-MAD-S v1.6.0 and PET-OMat-S v1.0.0 (with D3) and a third one relaxed 406 random, grown and altered starts, and any that split or came within 4.3 Å of its periodic image was dropped. r²SCAN+rVV10 at 450 eV on a 2×2 k-mesh shifted off Γ began to relax 6 of their low structures, and went on with 2, of which 2 had the full settings. A potential also chose some of the relaxations' steps, but every structure here ends on DFT's own forces (at most 0.06 eV/Å, or 0.08 in the other relaxed methods).", "definitions": "A cluster is heaped if an atom sits on top of others, or stands over 1.2 Å above one and clearly further from the slab, so an upright one counts. Any other is called flat, and can be tilted, puckered or even three-dimensional. Either may be a saddle. One under which a bond of the slab has parted counts apart, as reacted. Reactions, alloying and defects weren't searched for. But for their difference, the energies are of the lower of flat and heaped, and a positive binding is a gain.", "known_errors": "This method missed our own marks against measurements. In r²SCAN+rVV10, dimers' binding on metals had a median error of 47% (0.09 eV; always guessing the measured median gives 34%), too strong in 6 of 14, with the right sign in 10 of 11 changes over 0.1 eV. Lone atoms' binding, nearly all on metals, had a median error of 26% (0.53 eV; always guessing the measured median gives 15%), too strong in 21 of 26, with the right sign in 48 of 62 changes over 0.1 eV. Whether the flat cluster of six is the lower gave the observed wetting in 50 of 59 pairs, and wrongly said 'wets' in 9 and 'does not wet' in 0, while guessing that metals alone are wetted gets 50. No nitride, silica or passivated face was among these. A search of twice the effort from another seed, on 25 random pairs of this sort, ended over 0.1 eV lower for 8 of 129 structures and as much higher for 1 (by at most 1.2 eV, or 11% of that one's binding against free atoms). It found 6 forms that the first hadn't, and missed 3. With a denser mesh (and a metal one layer thicker) or a wider sheet, the binding per atom of 12 clusters of four against free atoms moved by at most 0.09 eV (2%). Heaped less flat moved by at most 0.11 eV (10% of its mean size), but for one case whose new search missed the lowest heap, by 2.0 eV.", "energies_eV": {"heaped less flat, for the whole cluster (positive if flat is lower)": {"r²SCAN+rVV10": 0.8, "RPBE": 0.33, "PBEsol": 0.74}, "binding per atom, against lone adatoms": {"r²SCAN+rVV10": 0.18, "RPBE": 0.11, "PBEsol": 0.2}, "binding of the last atom, against a lone adatom": {"r²SCAN+rVV10": 0.35, "RPBE": 0.22, "PBEsol": 0.37}, "energy per atom over the bulk metal": {"r²SCAN+rVV10": 0.3, "RPBE": 0.13, "PBEsol": 0.29}, "binding per atom, against free atoms": {"r²SCAN+rVV10": 3.52, "RPBE": 2.33, "PBEsol": 3.45}}, "agreement_on_the_sign": {"heaped less flat, for the whole cluster (positive if flat is lower)": "all 3 methods agree", "binding per atom, against lone adatoms": "all 3 methods agree"}, "structures_in_r²SCAN+rVV10": {"surface_cell_ang": [[10.89, 0.0], [-3.63, 10.27]], "flat": {"shape": "a line", "raised_atoms": 0, "distances_between_neighbours_ang": [2.75, 2.76], "each_atom's_nearest_in_the_slab_ang": ["Mo 2.80, Mo 2.81, Mo 2.86, O 3.07, O 3.08", "Mo 2.73, Mo 2.75, Mo 2.76, O 2.97, O 3.03", "Mo 2.75, Mo 2.75, Mo 2.76, O 2.99, O 3.05"], "heights_over_the_clean_slab's_highest_atom_but_H_ang": [1.2, 1.08, 1.05], "largest_move_of_a_slab_atom_but_H_ang": 0.15, "bader_charge_e": -0.9, "atoms'_Hirshfeld_moments_muB": [0.0, 0.0, 0.0], "moment_of_the_cell_muB": 0.0, "work_function_eV": 4.78, "binding_within_the_cluster_lifted_off_and_frozen_eV": 3.49, "binding_of_that_frozen_cluster_to_the_slab_eV": 7.06, "distance_to_its_periodic_image_ang": 5.4, "atoms_from_its_middle_ang": ["Au 0.00 0.00 0.09", "Au 0.94 -2.59 -0.03", "Au -0.94 2.59 -0.06"], "nearest_slab_atoms_ang": ["Mo 2.24 -3.60 -2.21", "Mo 0.41 1.56 -2.21", "Mo -2.25 1.49 -2.21", "Mo 1.31 -0.94 -2.20", "Mo -0.52 4.21 -2.25", "Mo -0.41 -3.65 -2.19", "Mo -1.34 -1.07 -2.19", "O 3.71 -2.71 -1.10", "O -3.74 2.41 -1.11", "O -1.89 -2.74 -1.11", "O 1.92 2.45 -1.10", "O -2.82 -0.17 -1.11", "O 2.85 -0.11 -1.08", "O 0.98 5.02 -1.10", "Mo -3.12 4.06 -2.19"]}, "heaped": {"shape": "planar", "raised_atoms": 1, "distances_between_neighbours_ang": [2.62, 2.63, 2.92], "each_atom's_nearest_in_the_slab_ang": ["Mo 2.72, Mo 2.75, Mo 2.76, O 2.98, O 3.02", "Mo 2.70, Mo 2.77, Mo 2.80, O 2.94", "O 4.17"], "heights_over_the_clean_slab's_highest_atom_but_H_ang": [1.07, 1.03, 3.23], "largest_move_of_a_slab_atom_but_H_ang": 0.11, "bader_charge_e": -0.71, "atoms'_Hirshfeld_moments_muB": [0.0, 0.0, 0.0], "moment_of_the_cell_muB": 0.0, "work_function_eV": 5.02, "binding_within_the_cluster_lifted_off_and_frozen_eV": 3.93, "binding_of_that_frozen_cluster_to_the_slab_eV": 5.82, "distance_to_its_periodic_image_ang": 8.0, "atoms_from_its_middle_ang": ["Au 0.52 -1.38 -0.70", "Au -0.51 1.35 -0.75", "Au 0.00 0.02 1.45"], "nearest_slab_atoms_ang": ["Mo 0.00 2.83 -2.95", "Mo 1.82 -2.35 -2.88", "Mo -0.81 -2.44 -2.86", "Mo 0.91 0.25 -2.90", "Mo -1.76 0.12 -2.89", "O -3.25 1.05 -1.79", "O 3.30 -1.49 -1.77", "O -2.30 -1.52 -1.78", "O 2.42 1.10 -1.76", "O 1.46 3.66 -1.77", "Mo -2.58 2.70 -2.85"]}}, "lone_adatom": {"binding_against_the_free_atom_eV": {"r²SCAN+rVV10": 3.33, "RPBE": 2.22, "PBEsol": 3.24}, "in_r²SCAN+rVV10": {"each_atom's_nearest_in_the_slab_ang": ["Mo 2.72, Mo 2.74, Mo 2.74, O 2.98, O 3.01"], "heights_over_the_clean_slab's_highest_atom_but_H_ang": [1.03], "largest_move_of_a_slab_atom_but_H_ang": 0.09, "bader_charge_e": -0.33, "atoms'_Hirshfeld_moments_muB": [0.0], "moment_of_the_cell_muB": 0.0, "work_function_eV": 4.91}}, "free_atom's_unpaired_electrons": {"r²SCAN+rVV10": 1.0, "RPBE": 1.0, "PBEsol": 1.0}, "bulk_metal_cohesive_energy_eV": {"r²SCAN+rVV10": 3.82, "RPBE": 2.46, "PBEsol": 3.73}, "clean_slab_in_r²SCAN+rVV10": {"work_function_eV": 5.16}, "other_runs": "Those of the lone adatom, the clean slab and the other references are in this pair's record of two atoms, and each smaller cluster's in its own.", "run_times": ["relaxations with a learned potential, and not DFT, 4 runs (75 atoms): 1 to 19 s each on one shared H100.", "search for a cluster's structures on the learned potential PET-MAD-S v1.6.0 (75 atoms): 311 s on 8 vCPUs (Intel Xeon).", "search for a cluster's structures on the learned potential PET-OMat-S v1.0.0 (75 atoms): 942 s on 8 vCPUs (AMD EPYC).", "r²SCAN+rVV10 points of a first look at a cluster, in the DFT code, 2 runs (75 atoms): 11 s each on one H100.", "r²SCAN+rVV10 points of a first look at a cluster (first steps chosen on PET-MAD-S v1.6.0, corrected to them), in the DFT code, 2 runs (75 atoms): 18 to 32 s each on one H100.", "r²SCAN+rVV10 points of a first look at a cluster (first steps chosen on PET-OMat-S v1.0.0, corrected to them), in the DFT code, 2 runs (75 atoms): 18 to 21 s each on one H100.", "r²SCAN+rVV10 points that relax a cluster, with the search for lower states (first steps chosen on PET-MAD-S v1.6.0, corrected to them), in the DFT code, 2 runs (75 atoms): 57 to 58 s each on one H100.", "RPBE points that relax a cluster, with the search for lower states (first steps chosen on PET-MAD-S v1.6.0, corrected to them), in the DFT code, 2 runs (75 atoms): 39 to 40 s each on one H100.", "PBEsol points that relax a cluster, with the search for lower states (first steps chosen on PET-MAD-S v1.6.0, corrected to them), in the DFT code, 2 runs (75 atoms): 32 to 33 s each on one H100.", "r²SCAN+rVV10 single points of a cluster lifted off its slab, with the search for lower states, in the DFT code, 2 runs (3 atoms): 11 to 14 s each on one H100."]}